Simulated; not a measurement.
{"film": "amorphous In–Ga–Zn oxide (In:Ga:Zn = 5:1:6)", "defect": "an added N₂ molecule", "series": "N₂ molecules in amorphous In–Ga–Zn oxide (In:Ga:Zn = 5:1:6), from site to site", "method": "Plane-wave PAW DFT in our DFT code, at the one k-point (¼, ¼, ¼) and at the film's own fixed lattice. r²SCAN found the structures, with the middle of a smooth cutoff at 330 eV in the searches and then at 540 eV. HSE06, DD-PBE0 and HISS are single points at those structures, at 510 eV. DD-PBE0 has 1/ε∞ = 0.256 of exact exchange, by the film's calculated ε∞, and HISS is a double range-separated hybrid. An even number of electrons was relaxed without spin, and then tested for a lower magnetic state in r²SCAN, but not in the hybrids. \"HSE06, relaxed\" is no single point, but has each structure converged again in HSE06. At each charge DFT relaxed starting structures about the site. Where a first round of those gave a form of the wanted sort, with an even number of electrons, a learned potential proposed more. The lowest form of that sort was taken, which needn't be the lowest in the cell. Where hops were searched, it then settled, step by step, into any lower minimum that it reaches with its charge kept, either over less than 0.2 eV or, if that minimum is no hop away, by a way no higher than its lowest hop. The film wasn't annealed about it. Only whole, neutral N₂ was searched. The first starts lay within about 3.5 Å of the chosen O, and were followed wherever they relaxed to. No dispersion correction was added, which would lower a molecule's energy in the film. Its turning and rattling are treated as harmonic vibrations, which is crude in a wide void. A hop moves the defect by over 1.5 Å, or changes which anions are bonded to each other. It keeps its charge all the way, and in r²SCAN has a barrier back of at least 0.15 eV. Ways on which the charge leaves for a band weren't aimed at, and don't count. A hop may only cross the void that it's in, and leaving that can take several times as much, so the lowest doesn't show how mobile it is. It starts beside its cell's widest void, so the barriers to leaving that are probably higher than those between narrower places. A hop's barrier is r²SCAN's highest saddle over the start, with no zero-point energy or correction for images. Where it has several, those within 0.1 eV of that one were tested too, and some lower ones, as where its prefactor is large. Its rate adds the waiting time over any of them that lengthens the wait by a quarter or more in some method. An untested one may still be the slowest. A rate is along that one way, and counts no time in any minimum but the start. A hop's end may fall further. A single hop may be undone, so these aren't the activation energies of diffusion. Climbing-image nudged elastic bands (NEBs) ran towards the likeliest neighbouring minima. A saddle was sought at each hump, and any that converged was relaxed down both sides, until saddles, or NEBs with no hump, joined the two ends, or a few rounds had run. The lowest hops found are given, with each sort of end in turn. Rates are from harmonic transition-state theory with quantum modes and no thermal expansion, times Skodje and Truhlar's tunnelling factor for a parabolic barrier. A prefactor is one saddle's rate divided by exp(−barrier/kT), so it includes the zero-point energy, which the barrier leaves out. Every method's rate has r²SCAN's prefactor, in which any other mode within 15 cm⁻¹ of zero counts as 15. The modes are the whole cell's, at the lower cutoff. Structures and charges are r²SCAN's. A way that was still unjoined after a few rounds of NEBs was dropped, unless those put it under every joined hop, in which case more were run. In, Ga and Zn count as bonded to O, F or N within 2.65, 2.35 and 2.5 Å, and to Cl within 0.35 more. Two anions are bonded within 2.1 Å, or 2.3 with Cl. A metal's count of O leaves out an added O₂. Its bond to O is broken or made if it passes that length by 0.15 Å on both sides.", "film's_making": "The film is modelled by 7 cubic, periodic and stoichiometric cells of 162 atoms, with no surface and no hydrogen of their own. A learned potential cooled each from a melt, at 10 K/ps from 1,900 to 700 K, at no pressure. 1 more of this film's cells was dropped for beginning to crystallise. r²SCAN relaxed the cells to zero pressure, though a cube keeps a shear stress of about 1 GPa, and aged them: it put a vacancy (neutral, and +2) or a proton at each O, or a hydride beside each metal atom, relaxed, undid that and relaxed again, and kept any form that was over 0.04 eV lower with no O–O or metal–metal bond. A wider search can still find lower ones. A sputtered or ALD film isn't made so, and its structure may differ.", "known_errors": "At 14 sites of seven such defects in two compositions, r²SCAN's search was repeated with about twice the starts and paths. Two, of F and Cl in an O's place, found lower starts and hadn't ended. Of the others' 14 lowest barriers, eight stayed within 0.05 eV, and six fell, by 3 to 23%, so a lower hop is often missed. Converged again in cells four times as large, in r²SCAN at the lower cutoff, 13 barriers moved by 0.06 eV (root mean square; 4% of their mean), and one of them by about 20%. Another, which moves 26 atoms, didn't converge there. At the same structures, 94 r²SCAN barriers, none of them O₂'s, differed in VASP by 0.05 eV (root mean square; 4% of their mean), and the oxide ion's by 9%. Against the RPA at the same structures, 131 barriers of F, Cl, N₂ and the oxide ion differed by 8% in r²SCAN, 4% in HSE06, 5% in DD-PBE0 and 14% in HISS (root mean squares, over their mean of 1.3 eV). These defects' prefactors weren't tested, and nor was the harmonic approximation.", "lab_check": "We know of no measured barrier or rate that is surely this defect's, so these values are unchecked.", "cell": {"atoms": "In30 Ga6 Zn36 O90", "side_Å": 12.76, "film's_density_g/cm³": 6.14}, "site": "cell 2, site 90, an O that was chosen beside its cell's widest void", "charges": [{"charge": "0", "start": {"it_is": "an N₂ molecule", "bonds": ["N–N at 1.096 Å"], "its_anions": [{"atom": "N", "its_metals_(and_how_many_O_each_has)": "none", "Bader_charge_e": -0.05}, {"atom": "N", "its_metals_(and_how_many_O_each_has)": "none", "Bader_charge_e": -0.05}]}, "search": "12 relaxations at neighbouring places, 14 NEBs and 11 saddles, some of which may be the same", "hops": [{"hop": "N₂ moves to another place", "its_move_Å": 5.19, "saddles_on_the_way": 4, "film's_change": {"furthest_move": "N by 5.71 Å", "move_over_0.5_Å": "2 N, 6 Zn and 4 O", "bonds_broken": "1 In–O and 8 Zn–O", "bonds_made": "7 Zn–O"}, "saddle": {"its_unstable_mode_moves_most": "N", "bonds": ["N–N at 1.101 Å"], "its_anions": [{"atom": "N", "its_metals_(and_how_many_O_each_has)": "none", "Bader_charge_e": -0.02}, {"atom": "N", "its_metals_(and_how_many_O_each_has)": "none", "Bader_charge_e": -0.09}], "atoms_within_3.5_Å_of_the_moving_N_xyz": "N 0.00 0.00 0.00; N 0.59 -0.63 -0.68; O -1.08 -2.34 0.08; O -1.02 1.57 -1.84; Zn 2.04 0.28 1.66; O 1.45 2.01 0.99; In 1.17 2.13 -1.18; O 1.75 -1.71 1.17; In -1.62 -0.49 -2.19; Ga 0.20 -2.79 1.29; O 2.70 0.68 -1.50; O -1.66 2.43 1.56; Zn 0.19 2.24 2.48; O 0.38 -0.39 -3.41", "imaginary_wavenumber_cm⁻¹": 95}, "end": {"it_is": "an N₂ molecule", "bonds": ["N–N at 1.098 Å"], "its_anions": [{"atom": "N", "its_metals_(and_how_many_O_each_has)": "Zn at 2.16 Å (3 O)", "Bader_charge_e": -0.11}, {"atom": "N", "its_metals_(and_how_many_O_each_has)": "none", "Bader_charge_e": -0.01}]}, "end_over_the_start_eV": {"r²SCAN": 0.39, "HSE06": 0.41, "DD-PBE0": 0.4, "HISS": 0.46, "HSE06, relaxed": 0.4}, "barrier_eV": {"r²SCAN": 1.49, "HSE06": 1.5, "DD-PBE0": 1.5, "HISS": 1.61, "HSE06, relaxed": 1.5}, "barrier's_range_across_methods": {"eV": 0.12, "percent_of_their_mean": 8}, "zero-point_change_eV": -0.02, "rates": {"100 °C": {"prefactor_THz": 27.0, "log10_of_the_rate_per_second": {"r²SCAN": -6.7, "HSE06": -6.9, "DD-PBE0": -6.8, "HISS": -8.4, "HSE06, relaxed": -6.8}, "range_in_decades": 1.7}, "250 °C": {"prefactor_THz": 26.0, "log10_of_the_rate_per_second": {"r²SCAN": -1.0, "HSE06": -1.1, "DD-PBE0": -1.0, "HISS": -2.1, "HSE06, relaxed": -1.0}, "range_in_decades": 1.2}, "400 °C": {"prefactor_THz": 25.0, "log10_of_the_rate_per_second": {"r²SCAN": 2.2, "HSE06": 2.1, "DD-PBE0": 2.2, "HISS": 1.3, "HSE06, relaxed": 2.2}, "range_in_decades": 0.9}}}], "barriers_of_the_other_hops_that_were_found,_in_r²SCAN_at_the_lower_cutoff_eV": [1.53, 2.52]}], "note_on_the_runs": "A run of rough relaxations has up to four, with the time of all and the steps of the longest.", "run_times": ["rough r²SCAN relaxations of a search, in our DFT code, 3 runs (164 atoms): 932 to 985 s each on 4 vCPUs (AMD EPYC).", "rough r²SCAN bands, with their saddles and descents, in our DFT code, 14 runs (164 atoms): 276 to 4,671 s each on 4 vCPUs (AMD EPYC, Intel Xeon).", "r²SCAN saddle search and single point, in our DFT code (164 atoms): 537 s on 8 vCPUs (Intel Xeon).", "single points in HSE06, DD-PBE0, HISS, with the search for lower states, in our DFT code, 2 runs (164 atoms): 1,643 to 1,696 s each on 16 vCPUs (Intel Xeon).", "HSE06 saddle search and single point, in our DFT code (164 atoms): 969 s on 16 vCPUs (AMD EPYC).", "r²SCAN relaxation and single point, in our DFT code (164 atoms): 306 s on 8 vCPUs (Intel Xeon).", "HSE06 relaxation and single point, in our DFT code (164 atoms): 1,436 s on 16 vCPUs (Intel Xeon).", "the whole cell's rough r²SCAN force constants, by finite differences, in our DFT code, 2 runs (164 atoms): 209 to 211 s each on one H100."]}